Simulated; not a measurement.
{"material": "amorphous Si₅₃Y₃₇Sc₁₀ oxynitride with 15% N", "family": "silicate, aluminate and oxynitride glasses", "design": {"Al": 0, "Mg": 0, "Sr": 0, "La": 0, "Y": 37, "Sc": 10, "Ta": 0, "Ti": 0, "nitrogen": 15}, "nominal_atomic_percent": {"Si": 20.06, "Y": 14.01, "Sc": 3.79, "O": 52.83, "N": 9.32}, "method": "One small cell of this glass, which a learned potential quenched from the melt. r²SCAN in the DFT code relaxed the atoms without spin, in a cell whose volume the potential had set, and HSE06 was run on the result. A gap lies between a cell's highest filled and lowest empty levels at Γ, so tail and defect states count. The formation energy is from the elements' crystals and O₂ and N₂ molecules, with no correction. The quench is many orders of magnitude faster than any real melt's, and the glass has no hydrogen or pores, so a deposited film may be denser or lighter. This composition may crystallise, unmix or lose nitrogen when it is really melted.", "check_against_measurements": "None of these values has been checked against measurements.", "atoms_in_the_cell": {"N": 7, "O": 44, "Sc": 3, "Si": 16, "Y": 12}, "shows_crystalline_order": false, "formation_energy_ev_per_atom": -3.074, "r2scan_gap_ev": 4.141, "hse06_gap_ev": 5.052, "relaxation": {"converged": true, "steps": 14, "energy_change_ev": -0.213, "largest_force_left_ev_per_angstrom": 0.038}, "structure_from_the_learned_potential": {"cubic_cell_side_angstrom": 10.264, "positions_angstrom": {"N": [[7.475, 5.958, 1.771], [0.305, 7.663, 3.045], [7.307, 4.842, 9.458], [10.032, 7.381, 0.448], [4.275, 9.36, 9.173], [9.467, 3.206, 9.041], [2.033, 3.212, 9.649]], "O": [[2.904, 7.219, 4.186], [6.082, 9.262, 5.328], [1.332, 0.257, 5.726], [4.7, 2.795, 4.549], [4.669, 3.255, 9.951], [8.616, 9.824, 5.532], [4.958, 8.657, 2.47], [6.704, 6.378, 6.752], [1.092, 2.61, 7.272], [6.831, 10.15, 8.188], [5.17, 6.158, 0.159], [2.366, 6.616, 9.957], [3.262, 1.288, 8.028], [7.505, 9.549, 3.11], [5.419, 0.88, 2.8], [7.267, 1.907, 4.258], [7.894, 7.407, 4.577], [7.54, 2.135, 0.328], [0.527, 5.878, 8.448], [1.045, 5.369, 4.123], [9.006, 2.427, 6.449], [4.269, 6.639, 7.695], [0.249, 2.277, 1.161], [6.731, 2.653, 8.169], [8.814, 5.281, 5.884], [1.979, 8.987, 1.284], [1.7, 9.137, 8.12], [2.42, 0.486, 3.432], [10.231, 1.524, 3.741], [6.64, 9.933, 0.747], [3.08, 3.793, 1.937], [9.884, 9.921, 1.353], [7.238, 7.429, 9.557], [9.101, 8.187, 7.816], [3.767, 9.271, 6.588], [6.222, 3.434, 2.447], [3.419, 3.897, 7.33], [6.608, 5.186, 4.295], [9.682, 0.584, 8.174], [8.756, 4.128, 3.046], [1.836, 2.793, 4.715], [0.362, 4.892, 0.661], [3.371, 1.376, 0.792], [0.885, 7.544, 5.793]], "Sc": [[1.677, 0.728, 1.567], [9.559, 6.015, 2.183], [0.045, 9.333, 6.704]], "Si": [[7.737, 3.211, 9.391], [7.478, 6.046, 5.37], [0.445, 3.355, 10.243], [5.839, 2.279, 3.576], [3.161, 9.878, 8.013], [1.266, 7.02, 4.279], [0.812, 6.255, 10.01], [1.397, 1.238, 4.479], [6.799, 6.118, 0.227], [6.113, 9.756, 2.241], [7.197, 4.688, 2.827], [2.515, 2.783, 8.028], [7.56, 8.986, 4.666], [9.89, 2.131, 7.77], [3.325, 3.015, 0.557], [0.437, 8.483, 1.578]], "Y": [[5.472, 1.078, 9.644], [2.245, 7.03, 7.546], [3.892, 7.936, 0.54], [5.138, 4.79, 8.41], [3.198, 4.269, 3.998], [8.647, 6.134, 8.048], [7.231, 1.195, 6.434], [5.684, 8.324, 7.562], [9.988, 3.653, 4.871], [3.81, 9.224, 4.391], [8.494, 9.311, 9.57], [8.663, 1.47, 2.246]]}}, "structure_relaxed_by_dft": {"cubic_cell_side_angstrom": 10.264, "positions_angstrom": {"N": [[7.414, 6.073, 1.798], [0.223, 7.649, 3.061], [7.372, 4.828, 9.519], [10.033, 7.344, 0.447], [4.232, 9.281, 9.241], [9.509, 3.148, 9.093], [2.064, 3.14, 9.668]], "O": [[2.843, 7.374, 4.083], [6.071, 9.406, 5.388], [1.5, 0.113, 5.505], [4.66, 2.666, 4.5], [4.718, 3.248, 9.931], [8.641, 9.833, 5.503], [4.881, 8.794, 2.554], [6.686, 6.297, 6.82], [1.154, 2.433, 7.299], [6.791, 10.118, 8.212], [5.189, 6.169, 0.098], [2.373, 6.616, 9.981], [3.362, 1.255, 8.072], [7.485, 9.564, 3.131], [5.605, 1.022, 2.589], [7.284, 1.974, 4.288], [7.765, 7.457, 4.661], [7.574, 2.115, 0.395], [0.55, 5.829, 8.474], [1.109, 5.381, 4.158], [9.029, 2.588, 6.467], [4.226, 6.574, 7.63], [0.287, 2.245, 1.22], [6.806, 2.611, 8.218], [8.823, 5.359, 5.844], [1.943, 8.947, 1.299], [1.652, 9.243, 8.134], [2.359, 0.644, 3.244], [10.101, 1.521, 3.846], [6.659, 9.807, 0.737], [3.132, 3.809, 1.913], [9.854, 9.9, 1.314], [7.261, 7.401, 9.487], [9.178, 8.176, 7.795], [3.747, 9.208, 6.661], [6.167, 3.545, 2.472], [3.447, 3.827, 7.331], [6.576, 5.2, 4.336], [9.523, 0.603, 8.007], [8.713, 4.227, 3.027], [1.765, 2.786, 4.718], [0.401, 4.858, 0.684], [3.471, 1.367, 0.774], [0.91, 7.533, 5.812]], "Sc": [[1.725, 0.689, 1.368], [9.522, 6.023, 2.139], [0.058, 9.327, 6.648]], "Si": [[7.771, 3.193, 9.45], [7.437, 6.063, 5.41], [0.481, 3.317, 0.018], [5.885, 2.322, 3.553], [3.165, 9.864, 8.072], [1.246, 7.038, 4.278], [0.828, 6.213, 10.025], [1.344, 1.245, 4.381], [6.813, 6.133, 0.211], [6.111, 9.772, 2.237], [7.147, 4.782, 2.837], [2.562, 2.72, 8.051], [7.504, 9.039, 4.694], [9.899, 2.16, 7.758], [3.395, 3.005, 0.549], [0.396, 8.464, 1.59]], "Y": [[5.503, 1.035, 9.687], [2.236, 7.077, 7.61], [3.888, 7.891, 0.646], [5.169, 4.786, 8.373], [3.186, 4.177, 3.987], [8.68, 6.112, 8.039], [7.34, 1.17, 6.5], [5.648, 8.285, 7.594], [9.933, 3.703, 4.814], [3.618, 9.361, 4.468], [8.488, 9.28, 9.522], [8.646, 1.378, 2.26]]}}, "run_times": ["a learned potential's quench at 7 K/ps in LAMMPS, 4 melts to a run, 4 runs (399 atoms): 4,405 to 4,557 s each on 4 vCPUs (AMD EPYC).", "a learned potential's quench of 6 small cells in LAMMPS (82 atoms): 263 s on 4 vCPUs (AMD EPYC).", "r²SCAN relaxation, 6 runs (79 to 82 atoms): 27 to 159 s each on 16 vCPUs (AMD EPYC).", "r²SCAN single point, 6 runs (79 to 82 atoms): 6 to 16 s each on 16 vCPUs (AMD EPYC, Intel Xeon).", "HSE06 single point, 6 runs (79 to 82 atoms): 13 to 26 s each on 16 vCPUs (AMD EPYC)."]}